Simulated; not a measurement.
{"series": "Pairs of Sr on a site of Zr with a defect on a site of O in monoclinic ZrO2, at the charge 0", "what_changes": "the partner", "about": "These values are gathered from the members' own records, and the series may have further members that aren't given here. A pair of members is compared in the methods that have both. The methods disagree on it if two put it in opposite orders, each by more than any stated margin, and it's otherwise too close to tell if one is within that margin. Signs are counted likewise. A percentage is null where the mean size is within the margin. Agreement between methods doesn't show that they're right.", "quantities": [{"quantity": "the relaxation volume, in Å³", "methods_and_checks": ["Plane-wave PAW DFT, from supercells' stresses, with each method on its own lattice. Against measurements, and as a share of their mean size, HSE06 missed the volumes of 12 dopants in Si, Ge, GaAs and diamond by 20% on average, the pressure shifts of 16 levels in Si, Ge, GaAs and InP by 19%, and the traceless dipoles of 6 defects in Si and diamond by 26%, with every clear sign right. Most of those levels' shifts are largely the band's own. No other host was checked, and so no oxide or nitride."], "members": [{"member": "C on a site of O", "HSE06": 13.8, "DD-r²SCAN": 12.9, "r²SCAN": 13.4}, {"member": "a vacancy of O", "HSE06": 8.2, "DD-r²SCAN": 7.9, "r²SCAN": 8.0}], "agreement": {"margin": 0.7, "all methods": {"on_each_member's_sign": {"agree": 2, "disagree": 0}, "on_each_pair's_order": {"agree": 1, "disagree": 0}}, "DD-r²SCAN against HSE06": {"on_each_member's_sign": {"agree": 2, "disagree": 0}, "on_each_pair's_order": {"agree": 1, "disagree": 0}, "mean_difference": -0.6, "mean_absolute_difference_as_percent_of_the_mean_size": 5.5, "mean_absolute_difference_in_changes_between_members_as_percent_of_their_mean_size": 10.7}, "r²SCAN against HSE06": {"on_each_member's_sign": {"agree": 2, "disagree": 0}, "on_each_pair's_order": {"agree": 1, "disagree": 0}, "mean_difference": -0.3, "mean_absolute_difference_as_percent_of_the_mean_size": 2.7, "mean_absolute_difference_in_changes_between_members_as_percent_of_their_mean_size": 3.6}}}]}